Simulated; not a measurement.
{"formula": "Mg2RhIn3", "space_group": "Pmma", "property": "plasma frequency and Fermi velocity", "method": {"name": "r²SCAN", "program": "The DFT code and BoltzTraP2 26.3.1", "known_error": "In our tests on 28 metals, its plasma frequencies missed the measured ones by 13% in the median and were mostly too high, most of all in the magnets Fe and FeSn, at 1.7 and 2.6 times the measured."}, "notes": ["BoltzTraP2 interpolated the bands from 2511 irreducible k-points. The sums over the Fermi surface are at 300 K, without spin–orbit coupling. The plasma frequency is Drude's, unscreened. All electrons are taken to have one mean free path λ, which isn't calculated. Correlations that make electrons heavier are left out."], "structure": {"cell": {"a": 9.045, "b": 3.82, "c": 7.307}, "sites": [["Mg", "2a", 0, 0, 0], ["Mg", "2e", 0.25, 0, 0.4301], ["Rh", "2e", 0.25, 0, 0.8033], ["In", "2f", 0.25, 0.5, 0.0846], ["In", "4j", 0.0555, 0.5, 0.686]], "relaxed_in": "r²SCAN", "starting_structure": "a guess, made by putting other elements into another crystal's structure, and relaxing or resizing it with learned potentials"}, "values": {"plasma_frequency_eV": 4.39, "rms_fermi_velocity_1e5_m_per_s": 6.88, "resistivity_times_mean_free_path_1e-16_ohm_m2": 18.9, "lowest_plasma_frequency_eV": 3.61, "highest_plasma_frequency_eV": 5.36, "resistivity_times_mean_free_path_along_best_axis_1e-16_ohm_m2": 13.5, "resistivity_times_mean_free_path_along_worst_axis_1e-16_ohm_m2": 26.5}, "ground_state": {"method": "r²SCAN", "program": "dft", "energy_above_hull_meV_per_atom": 0, "magnetic_order": "none"}, "notes_on_the_results": {"notes": ["The plasma frequency is 5.36 eV along b, 4.01 along a and 3.61 along c, with a root mean square of 4.39. On their own k-mesh, these sums have 0.33 states per eV and atom at the Fermi level.", "The resistivity times λ is 13.5 × 10⁻¹⁶ Ω m² along b, 21.2 along a and 26.5 along c, with a harmonic mean of 18.9."]}, "run_times": {"this_property": ["r²SCAN single point with band energies, 10 runs (12 atoms, 168 k-points): from 9 s (bands at 65 k-points) to 42 s (bands at 1,256 k-points) on 16 vCPUs (AMD EPYC), summing to 3.7 min.", "BoltzTraP2, band interpolation and Boltzmann transport, 5 runs (12 atoms): from 4 s (6 bands, 65 irreducible k-points) to 40 s (7 bands, 2,511 irreducible k-points) on 4 vCPUs, summing to 66 s.", "Together these used 64 vCPU-minutes."]}}